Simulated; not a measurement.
{"formula": "GdRuCu", "space_group": "Imma", "property": "Bader charges", "method": {"name": "r²SCAN, with Bader's analysis of the density", "program": "our DFT code", "known_error": "In our tests on over 100 crystals, our DFT code's and VASP's mean charges of an element differed by 0.01 e in the median, and by about 0.3 e at most, in perchlorates, where our DFT code's match a calculation with all the electrons."}, "notes": ["A Bader charge is not an oxidation state: in a salt it's usually smaller, and in an alloy it also counts how the atoms share the space.", "Our own script averages the atoms' charges, and gives any maximum of the density on a bond between two like atoms of a non-metal or metalloid to those atoms.", "Electrons between the atoms, as in an electride, count as an atom's unless the density has a maximum there.", "The remaining notes are on the crystal's structure and ground state.", "r²SCAN can choose the wrong magnetic order in a metal."], "structure": {"cell": {"a": 5.081, "b": 5.188, "c": 7.797}, "sites": [["Gd", "4e", 0, 0.25, 0.6278], ["Ru", "4a", 0, 0, 0], ["Cu", "4c", 0.25, 0.25, 0.25]], "relaxed_in": "r²SCAN", "starting_structure": "a guess, made by putting other elements into another crystal's structure, and relaxing or resizing it with learned potentials"}, "values": {"mean_charges_e": {"Gd": 1.35, "Ru": -0.91, "Cu": -0.44}, "mean_basin_volumes_Å3": {"Gd": 16.8, "Ru": 19.8, "Cu": 14.8}}, "ground_state": {"method": "r²SCAN", "program": "our DFT code", "energy_above_hull_meV_per_atom": 0, "magnetic_order": "ferromagnetic"}, "run_times": {"this_property": ["Our DFT code, r²SCAN single point with Bader charges (6 atoms, 1,024 k-points, spin-polarised): 97 s on 16 vCPUs (Intel Xeon)."]}}